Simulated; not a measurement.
{"formula": "Ra2BiAt", "space_group": "R-3m", "property": "band gap", "method": {"name": "HSE06, without phonons or spin–orbit coupling, but for the values that name the coupling", "program": "dft", "known_error": "In our tests on 56 compounds of Tl, Pb or Bi, HSE06 without spin–orbit coupling missed the measured gap by 0.5 eV on average, and was usually too wide."}, "notes": ["The change that spin–orbit coupling makes to the gap is from HSE06 made self-consistent with it.", "The gap with the coupling is the one to compare with measurement.", "In our tests on 16 gaps under 4 eV, HSE06 with the coupling was 0.2 eV narrower than measured on average, and it can be 1 eV narrower in an ionic crystal.", "The remaining notes are on the crystal's structure and ground state.", "Nearly all the compounds of At and Ra from which the hull is built are copies of like elements' compounds, so a missing competing phase is likelier than usual.", "Spin–orbit coupling, left out unless a result names it, is strong in At. In our r²SCAN tests it raised four astatides' formation energies by 0.2 eV per At atom, lowered KAtF₄'s by as much, and narrowed the astatides' gaps by up to 0.9 eV.", "The ground state's two gaps alone don't show whether spin–orbit coupling has inverted the bands."], "caution": "Some of these results are doubtful; see the notes after them.", "values": {"band_gap_eV": 1.16, "gap_type": "direct", "valence_top_at": "Γ", "conduction_bottom_at": "Γ", "least_direct_gap_eV": 1.16, "band_gap_with_spin_orbit_eV": 0.6, "least_direct_gap_with_spin_orbit_eV": 0.6}, "structure": {"cell": {"a": 5.28, "c": 25.721}, "sites": [["Ra", "6c", 0, 0, 0.261], ["Bi", "3a", 0, 0, 0], ["At", "3b", 0, 0, 0.5]], "relaxed_in": "r²SCAN+rVV10", "starting_structure": "a guess, made by putting other elements into another crystal's structure, with its cell estimated from like compounds, by learned potentials and a fit to DFT's volumes"}, "ground_state": {"method": "r²SCAN+rVV10", "program": "dft", "energy_above_hull_meV_per_atom": 0, "band_gap_eV": 1.01, "band_gap_with_spin_orbit_eV": 0.54, "magnetic_order": "none"}, "notes_on_the_results": {"notes": ["In so narrow a gap the coupling may have inverted the bands, which this calculation doesn't check."]}, "run_times": {"this_property": ["HSE06 single point with band energies (4 atoms, 108 k-points, bands at 2 k-points): 15 s on 16 vCPUs (AMD EPYC).", "HSE06+SOC single point (4 atoms, 108 k-points): 53 min on 32 vCPUs (AMD EPYC).", "Together these used 28 vCPU-hours."]}}